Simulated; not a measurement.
{"material": "Ibam SiSe₂(110) on I-42d CdGeAs₂(100)", "family": "junctions of semiconductors and insulators", "design": {"substrate": "CdGeAs2", "film": "SiSe2", "fit": 1}, "method": "One abrupt interface between two stoichiometric slabs in vacuum, at 0 K, with the film strained to the substrate. Indices are on the axes of each space group's standard setting. Each crystal was relaxed beforehand in r²SCAN+rVV10 in VASP. The learned potential PET-MAD ranked its faces and endings, and with D3 chose the arrangement, and but for magnetic metals and some other magnets set the film's thinning and inner displacements and each slab's far face, which DFT holds as they are. r²SCAN+rVV10 in our DFT code (PAW, 480 eV, dipole correction) relaxed up to 6 Å on each side of the interface, and the same atoms of each slab alone, for up to three pairs of endings. The values are those of the pair with the highest work of separation less the cost of its two cuts, which is the potential's less what the bare slabs gain in DFT. Band edges are those of the unstrained bulk crystals in HSE06, plus any spin–orbit shift from r²SCAN in VASP, lined up by the atoms' potentials in each slab's middle, and followed to the interface along any field there.", "check_against_measurements": {"summary": "The valence offsets were compared with published measurements on 103 pairs, whatever face was measured, and the conduction offsets on 40, many of them derived from measured gaps. They were 0.91 and 0.93 eV off (root mean square). Half of the valence offsets were within 0.38 eV, but 19 missed by over 1 eV, and the worst by 3.9 eV. Sorted afterwards, those with a face that is said to be made neutral by a partly filled plane, or with a warning of a field, did no better than predicting no change, and those with a gap of over 6 eV were about 1.2 eV off. The work and the dipole are unchecked. About a fifth of the library was added after this comparison: most of its magnets, ordered alloys and semimetals, every crystal of over 24 atoms, and those with Pr, Nd or a noble gas.", "properties": {"valence offset": {"bar": "missed, with a mean error in a change of 0.92 eV, against a bar of 0.35 and 1.76 for predicting no change", "least_change_taken_as_resolved": "0.95 eV"}, "conduction offset": {"bar": "missed, with a mean error in a change of 0.70 eV, against a bar of 0.35 and 1.42 for predicting no change", "least_change_taken_as_resolved": "0.95 eV"}}}, "warnings": ["Nothing tests how far the two crystals would react in time, or whether this interface could be grown. Other faces, endings or oxygen contents can give very different values."], "caution": "Some of these results are doubtful; see the notes after them.", "substrate": {"formula": "CdGeAs2", "space_group": "I-42d", "lattice_lengths_A": [5.96, 5.96, 11.266], "face": "(100)", "cells_in_the_ending": 1, "outer_planes_before_relaxing": "CdGe, As₃ at 1.4 Å, As at 1.7 Å, Cd₂Ge₂ at 3.0 Å (the cut goes through a plane of Cd₂Ge₂, and leaves it partly filled, with CdGe)", "on_the_relaxed_bare_face": "each element's outermost atom lies at a depth of 0.0 Å for Ge, 1.2 Å for Cd and 1.5 Å for As", "hse06_gap_eV": 0.45, "r2scan_rvv10_gap_without_spin_orbit_coupling_eV": 0.15, "spin_orbit_coupling_included": true, "bare_ionisation_energy_eV": 4.57, "bare_electron_affinity_eV": 4.12}, "film": {"formula": "SiSe2", "space_group": "Ibam", "lattice_lengths_A": [6.008, 9.642, 5.851], "face": "(110)", "cells_in_the_ending": 1, "outer_planes_before_relaxing": "Se, Se at 1.3 Å, Si₂ at 1.7 Å, Se at 2.2 Å", "on_the_relaxed_bare_face": "each element's outermost atom lies at a depth of 0.0 Å for Se and 1.7 Å for Si", "note": "The lattice lengths are the unstrained crystal's, and the bare levels the strained film's.", "hse06_gap_eV": 2.66, "r2scan_rvv10_gap_without_spin_orbit_coupling_eV": 2.04, "spin_orbit_coupling_included": true, "bare_ionisation_energy_eV": 6.2, "bare_electron_affinity_eV": 3.55}, "fit": "2 cells of SiSe₂(110) on 1 of CdGeAs₂(100), with [001] along [010], in 67.1 Å² and 112 atoms; the film is strained by +1.9% and −0.8% in the plane and +0.2% along its normal", "values": {"valence_offset_eV": -1.76, "conduction_offset_eV": 0.44, "work_of_separation_J_per_m2": 0.27, "shortest_distance_across_A": 3.15, "interface_dipole_eV": -0.14, "alignment": "straddling (type I), with the lower conduction edge in CdGeAs₂ and the higher valence edge in CdGeAs₂"}, "standard_errors": {}, "definitions": {"valence_offset_eV": "The film's valence edge less the substrate's.", "conduction_offset_eV": "The film's conduction edge less the substrate's.", "work_of_separation_J_per_m2": "The energy to part the interface into two relaxed slabs, with the film still strained.", "shortest_distance_across_A": "The shortest distance between an atom of the substrate and one of the film.", "interface_dipole_eV": "How far joining raises the film's levels against the substrate's, from where a common vacuum level puts them."}, "search": ["the learned potential PET-MAD, with D3's dispersion, relaxed 32 placings of 2 pairs of endings, and has a work of separation of 0.31 J/m² for this one", "CdGeAs₂ ends, before relaxing and in one cell of its face, in CdGe, As₃ at 1.4 Å, As at 1.7 Å, Cd₂Ge₂ at 3.0 Å (the cut goes through a plane of Cd₂Ge₂, and leaves it partly filled, with CdGe)", "SiSe₂ ends, before relaxing and in one cell of its face, in Se, Se at 1.3 Å, Si₂ at 1.7 Å, Se at 2.2 Å"], "other_endings": ["in the same DFT with CdGeAs₂ ending in As₂, Cd₂Ge₂ at 1.5 Å, As₃ at 2.9 Å (the cut goes through a plane of As₄, and leaves it partly filled, with As₂), which ranks 0.05 J/m² behind: valence offset −1.71 eV, conduction offset +0.49 eV, dipole −0.48 eV and work of separation 0.19 J/m², with a bare ionisation energy of 4.97 eV for CdGeAs₂ and Se–Cd nearest across (its joined cell's furthest atom, of Se, moved 2.32 Å; less sure, for a rearranged joined cell)"], "bonding": "shortest distance across 3.15 Å (Se–Cd, the film's atom first); contacts within 1.17 times their covalent radii and 0.7 Å of both atoms' shortest: none", "structure": {"cell_A": [[5.96, 0.0, 0.0], [0.0, 11.266, 0.0], [0.0, 0.0, 57.6]], "symbols": "Cd Ge As As As As Cd Cd Ge Ge As As As As Cd Cd Ge Ge As As As As Cd Cd Ge Ge As As As As Cd Cd Ge Ge As As As As Cd Cd Ge Ge As As As As Cd Cd Ge Ge As As As As Cd Cd Ge Ge As As As As Cd Ge Se Se Si Si Se Se Se Se Si Si Se Se Se Se Si Si Se Se Se Se Si Si Se Se Se Se Si Si Se Se Se Se Si Si Se Se Se Se Si Si Se Se Se Se Si Si Se Se", "substrate_atoms": 64, "positions_from_the_learned_potential_A": [[3.03, 8.52, 8.01], [2.38, 1.93, 6.67], [2.22, 3.55, 8.39], [3.95, 1.73, 8.55], [4.96, 6.93, 8.24], [1.2, 10.2, 8.56], [0.1, 2.87, 9.9], [3.17, 5.8, 9.85], [5.89, 8.48, 9.87], [2.9, 0.02, 10.0], [4.44, 9.88, 11.27], [1.32, 7.05, 11.36], [1.61, 1.42, 11.49], [4.48, 4.24, 11.55], [2.98, 8.45, 12.9], [5.96, 11.27, 12.9], [2.98, 2.82, 12.9], [5.96, 5.63, 12.9], [1.49, 4.22, 14.22], [4.3, 1.41, 14.39], [4.64, 7.04, 14.39], [1.49, 9.86, 14.56], [5.96, 2.82, 15.88], [2.98, 5.63, 15.88], [5.96, 8.45, 15.88], [2.98, 11.27, 15.88], [4.47, 9.86, 17.2], [1.32, 7.04, 17.37], [1.66, 1.41, 17.37], [4.47, 4.22, 17.54], [2.98, 8.45, 18.86], [5.96, 11.27, 18.86], [2.98, 2.82, 18.86], [5.96, 5.63, 18.86], [1.49, 4.22, 20.18], [4.3, 1.41, 20.35], [4.64, 7.04, 20.35], [1.49, 9.86, 20.52], [5.96, 2.82, 21.84], [2.98, 5.63, 21.84], [5.96, 8.45, 21.84], [2.98, 11.27, 21.84], [4.47, 9.86, 23.16], [1.32, 7.04, 23.33], [1.66, 1.41, 23.33], [4.47, 4.22, 23.5], [2.98, 8.45, 24.82], [5.96, 11.27, 24.82], [2.98, 2.82, 24.82], [5.96, 5.63, 24.82], [1.5, 4.2, 26.18], [4.31, 1.4, 26.38], [4.58, 7.03, 26.2], [1.48, 9.84, 26.44], [0.21, 2.62, 27.9], [3.13, 5.54, 27.81], [5.89, 8.42, 27.66], [2.91, 11.23, 27.86], [4.22, 9.49, 29.14], [0.96, 6.7, 29.1], [1.96, 1.46, 29.53], [5.22, 4.92, 29.33], [0.04, 11.13, 29.97], [5.16, 6.78, 30.86], [2.32, 9.76, 50.93], [5.3, 7.84, 49.56], [0.83, 9.54, 49.21], [3.8, 9.54, 49.21], [5.3, 11.25, 48.9], [2.32, 9.34, 47.49], [2.33, 1.92, 45.77], [5.31, 11.21, 44.52], [0.85, 1.61, 44.05], [3.82, 1.61, 44.05], [2.33, 8.92, 43.59], [2.33, 1.3, 42.34], [5.31, 10.71, 40.66], [2.33, 8.73, 39.41], [3.83, 10.4, 38.94], [0.84, 10.4, 38.94], [2.33, 0.8, 38.48], [5.31, 10.08, 37.23], [2.3, 8.45, 35.69], [2.05, 0.66, 33.92], [3.53, 2.37, 33.59], [0.57, 2.37, 33.57], [5.28, 9.82, 33.5], [5.02, 2.12, 31.86], [5.3, 4.13, 50.93], [2.32, 2.21, 49.56], [3.81, 3.91, 49.21], [0.82, 3.91, 49.21], [2.32, 5.62, 48.9], [5.3, 3.7, 47.49], [5.31, 7.56, 45.77], [2.33, 5.58, 44.52], [3.83, 7.25, 44.05], [0.84, 7.25, 44.05], [5.31, 3.28, 43.59], [5.31, 6.93, 42.34], [2.33, 5.07, 40.66], [5.31, 3.1, 39.41], [0.85, 4.77, 38.94], [3.82, 4.76, 38.94], [5.31, 6.43, 38.48], [2.33, 4.45, 37.23], [5.04, 2.64, 35.28], [5.28, 6.45, 34.38], [0.81, 8.14, 33.98], [3.78, 8.15, 33.98], [2.05, 4.08, 33.2], [2.3, 7.85, 32.26]], "relaxed_positions_A": [[3.03, 8.52, 8.01], [2.38, 1.93, 6.67], [2.22, 3.55, 8.39], [3.95, 1.73, 8.55], [4.96, 6.93, 8.24], [1.2, 10.2, 8.56], [0.1, 2.87, 9.9], [3.17, 5.8, 9.85], [5.89, 8.48, 9.87], [2.9, 0.02, 10.0], [4.44, 9.88, 11.27], [1.32, 7.05, 11.36], [1.61, 1.42, 11.49], [4.48, 4.24, 11.55], [2.98, 8.45, 12.9], [5.96, 11.27, 12.9], [2.98, 2.82, 12.9], [5.96, 5.63, 12.9], [1.49, 4.22, 14.22], [4.3, 1.41, 14.39], [4.64, 7.04, 14.39], [1.49, 9.86, 14.56], [5.96, 2.82, 15.88], [2.98, 5.63, 15.88], [5.96, 8.45, 15.88], [2.98, 11.27, 15.88], [4.47, 9.86, 17.2], [1.32, 7.04, 17.37], [1.66, 1.41, 17.37], [4.47, 4.22, 17.54], [2.98, 8.45, 18.86], [5.96, 11.27, 18.86], [2.98, 2.82, 18.86], [5.96, 5.63, 18.86], [1.49, 4.22, 20.18], [4.3, 1.41, 20.35], [4.64, 7.04, 20.35], [1.49, 9.86, 20.52], [5.96, 2.82, 21.84], [2.98, 5.63, 21.84], [5.96, 8.45, 21.84], [2.98, 11.27, 21.84], [4.47, 9.86, 23.16], [1.32, 7.04, 23.33], [1.66, 1.41, 23.33], [4.47, 4.22, 23.5], [2.98, 8.45, 24.82], [5.96, 11.27, 24.82], [2.98, 2.82, 24.82], [5.96, 5.63, 24.82], [1.5, 4.2, 26.18], [4.3, 1.4, 26.38], [4.59, 7.04, 26.21], [1.48, 9.85, 26.44], [0.22, 2.58, 27.88], [3.15, 5.52, 27.81], [5.9, 8.42, 27.67], [2.92, 11.21, 27.86], [4.23, 9.48, 29.15], [0.97, 6.7, 29.12], [1.99, 1.45, 29.54], [5.23, 4.9, 29.38], [0.08, 11.1, 29.93], [5.12, 6.8, 30.81], [2.29, 9.81, 50.92], [5.26, 7.89, 49.55], [0.8, 9.59, 49.2], [3.77, 9.6, 49.2], [5.27, 11.3, 48.89], [2.29, 9.39, 47.47], [2.3, 1.98, 45.75], [5.28, 11.26, 44.51], [0.81, 1.67, 44.04], [3.78, 1.67, 44.04], [2.3, 8.97, 43.57], [2.3, 1.35, 42.32], [5.28, 10.76, 40.64], [2.3, 8.78, 39.4], [3.79, 10.45, 38.93], [0.8, 10.45, 38.93], [2.3, 0.85, 38.46], [5.28, 10.13, 37.21], [2.28, 8.44, 35.68], [2.05, 0.69, 33.97], [3.53, 2.39, 33.58], [0.56, 2.39, 33.57], [5.25, 9.83, 33.5], [5.01, 2.11, 31.85], [5.27, 4.18, 50.92], [2.28, 2.26, 49.55], [3.78, 3.96, 49.2], [0.79, 3.96, 49.2], [2.29, 5.67, 48.89], [5.27, 3.75, 47.47], [5.28, 7.61, 45.75], [2.3, 5.63, 44.51], [3.79, 7.3, 44.04], [0.8, 7.3, 44.04], [5.28, 3.33, 43.57], [5.28, 6.98, 42.32], [2.3, 5.13, 40.64], [5.28, 3.15, 39.4], [0.81, 4.82, 38.93], [3.78, 4.82, 38.93], [5.28, 6.48, 38.46], [2.3, 4.5, 37.21], [5.04, 2.67, 35.29], [5.26, 6.47, 34.38], [0.79, 8.16, 33.96], [3.76, 8.15, 33.96], [2.05, 4.09, 33.2], [2.28, 7.87, 32.24]], "largest_force_eV_per_A": 0.024}, "notes_on_the_results": {"known_limit": "Our DFT code often warns that a k-mesh, which is shifted off Γ, lacks the crystal's symmetry. For 107 bulk crystals with that warning, the HSE06 gaps were within 0.1 eV of VASP's. Its effect on the slabs is untested. ", "warnings": ["CdGeAs₂'s bare levels, and so the dipole, are those of its partly filled plane, and may be far from a real surface's. So may the line-up, where the crystals hardly bond.", "The joined cell has rearranged, moving an atom of Ge in CdGeAs₂ by 1.4 Å, and another search could end elsewhere.", "Alone, the slab of CdGeAs₂ has rearranged, moving an atom of Ge by 1.3 Å, much as in the joined cell. Its bare levels are that slab's, and the work is measured against it."]}, "run_times": ["structure search with the learned potential PET-MAD and D3 (112 atoms): 230 s on 16 vCPUs (Intel Xeon).", "r²SCAN+rVV10 potentials and edges of a bulk crystal in our DFT code, 2 runs (6 to 8 atoms): 6 to 8 s each on 16 vCPUs (AMD EPYC).", "HSE06 band edges of a bulk crystal in our DFT code, 2 runs (6 to 8 atoms): 11 to 21 s each on 16 vCPUs (AMD EPYC).", "r²SCAN+rVV10 relaxation of a slab in our DFT code, 5 runs (48 to 112 atoms): 77 to 617 s each on 16 vCPUs (Intel Xeon).", "r²SCAN+rVV10 single point of a slab in our DFT code, 5 runs (48 to 112 atoms): 46 to 299 s each on 16 vCPUs (Intel Xeon)."]}